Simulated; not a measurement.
{"series": "A film of polar (Pca2₁) Hf₀.₅Zr₀.₅O₂ (001), 8 cation planes thick, at the polar bulk's lattice, between two like electrodes, polarised upwards, with one O vacancy between cation planes 7 and 8, on a site that is threefold in the bulk", "what_changes": "both electrodes", "about": "These values are gathered from the members' own records, and the series may have further members that aren't given here. A pair of members is compared in the methods that have both. The methods disagree on it if two put it in opposite orders, each by more than any stated margin, and it's otherwise too close to tell if one is within that margin. Signs are counted likewise. A percentage is null where the mean size is within the margin. Agreement between methods doesn't show that they're right.", "quantities": [{"quantity": "the energy to make the defect, in eV, against half of O₂", "methods_and_checks": ["Each is a shorted, periodic stack at 0 K, relaxed in r²SCAN+rVV10 in VASP from one domain, with interfaces that the learned potential PET-MAD proposed. The other methods are single points on that structure. The electrodes are strained onto the film, by amounts and in cells that can differ between members. An alloy is one ordered arrangement. A stack with an electrode of pure Fe, Co or Ni has collinear spin, and any other has no spin, even if it's magnetic. A defect can trade electrons with the electrodes, and a charged one is then a sheet of charge, which can cost more than a dilute one would. These energies have no measured values to be checked against. Faces of nearly the same energy can have very different barriers, and the search can miss a lower one. Between HfO₂, Hf₀.₅Zr₀.₅O₂ and ZrO₂ on one electrode, beyond the usual shift between those films, 30% of the barriers differed by over 0.25 eV (14% of their mean), and the worst by 2.5 eV, which can reverse the change on switching. So such a difference may come from the face that was found, and not from the film or electrode."], "members": [{"member": "Mo(110)", "note": "There is one in 79 Å², and the emptied site is 15.6 Å above the bottom cation plane. Its cell has 79 Å², with an electrode strained by up to 3%.", "r²SCAN+rVV10": 6.23, "PBEsol": 5.67, "LDA": 6.05, "RPBE": 5.41}, {"member": "Ti-ended TiN(111)", "note": "There is one in 79 Å², and the emptied site is 16.5 Å above the bottom cation plane. Its cell has 79 Å², with an electrode strained by up to 1%.", "r²SCAN+rVV10": 5.88, "PBEsol": 5.54, "LDA": 6.09, "RPBE": 4.83}], "agreement": {"margin": 0.05, "all methods": {"on_each_member's_sign": {"agree": 2, "disagree": 0}, "on_each_pair's_order": {"agree": 0, "disagree": 0, "too_close_to_tell": 1}}, "PBEsol against r²SCAN+rVV10": {"on_each_member's_sign": {"agree": 2, "disagree": 0}, "on_each_pair's_order": {"agree": 1, "disagree": 0}, "mean_difference": -0.45, "mean_absolute_difference_as_percent_of_the_mean_size": 7.4, "mean_absolute_difference_in_changes_between_members_as_percent_of_their_mean_size": 62.9}, "LDA against r²SCAN+rVV10": {"on_each_member's_sign": {"agree": 2, "disagree": 0}, "on_each_pair's_order": {"agree": 0, "disagree": 0, "too_close_to_tell": 1}, "mean_difference": 0.015, "mean_absolute_difference_as_percent_of_the_mean_size": 3.2, "mean_absolute_difference_in_changes_between_members_as_percent_of_their_mean_size": 111.4}, "RPBE against r²SCAN+rVV10": {"on_each_member's_sign": {"agree": 2, "disagree": 0}, "on_each_pair's_order": {"agree": 1, "disagree": 0}, "mean_difference": -0.935, "mean_absolute_difference_as_percent_of_the_mean_size": 15.4, "mean_absolute_difference_in_changes_between_members_as_percent_of_their_mean_size": 65.7}}}]}